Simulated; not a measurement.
{"formula": "Cs2Ag2GeS4", "space_group": "Fddd", "property": "band gap", "method": {"name": "HSE06, without phonons or spin–orbit coupling, but for the values that name the coupling", "program": "dft", "known_error": "In our tests on 80 compounds of Cu or Ag, HSE06 missed the measured gap by 0.35 eV on average, and was usually too narrow."}, "notes": ["HSE06's band edges were sought on its k-mesh, at points where the ground state's bands lie at or near their edges, and where its own levels pointed to a narrower gap. So a place that symmetry doesn't fix is usually taken from those bands, and is only rough.", "Coordinates of k are in the reciprocal axes of the conventional cell."], "values": {"band_gap_eV": 3.08, "gap_type": "indirect, but nearly direct", "valence_top_at": "near k = (0.2, 0, 0)", "conduction_bottom_at": "Γ", "least_direct_gap_eV": 3.1, "least_direct_gap_at": "Γ", "band_gap_with_spin_orbit_eV": 3.07}, "structure": {"origin_choice": 2, "cell": {"a": 6.341, "b": 13.957, "c": 23.157}, "sites": [["Cs", "16g", 0.125, 0.125, 0.3098], ["Ag", "16g", 0.125, 0.125, 0.5609], ["Ge", "8a", 0.125, 0.125, 0.125], ["S", "32h", 0.0693, 0.2786, 0.4312]], "relaxed_in": "r²SCAN+rVV10", "starting_structure": "a guess, made by putting other elements into another crystal's structure, and relaxing or resizing it with learned potentials"}, "ground_state": {"method": "r²SCAN+rVV10", "program": "dft", "energy_above_hull_meV_per_atom": 0, "band_gap_eV": 2.35, "magnetic_order": "none"}, "notes_on_the_results": {"notes": ["At their nearest, the two edges' k-points lie 0.20 Å⁻¹ apart.", "The gap with spin–orbit coupling is HSE06's, less the 0.01 eV that the coupling takes from the gap in r²SCAN on this structure."]}, "run_times": {"this_property": ["HSE06 single point with band energies (18 atoms, 24 k-points, bands at 2 k-points): 31 s on 32 vCPUs (Intel Xeon).", "r²SCAN single point, 2 runs (18 atoms): 14 s (20 k-points) and 35 s (80 k-points) on 4 vCPUs (Intel Xeon).", "r²SCAN single point with band energies (18 atoms, 20 k-points, bands at 45 k-points): 7 s on 16 vCPUs (AMD EPYC).", "r²SCAN single point with band energies (18 atoms, 20 k-points, bands at 16 k-points): 37 s on 4 vCPUs (Intel Xeon).", "r²SCAN+SOC single point with band energies (18 atoms, 20 k-points, with a search for the band edges over many further k-points): 33 s on 16 vCPUs (Intel Xeon).", "Together these used 33 vCPU-minutes.", "Of these, the runs added for a study of the band edges with spin–orbit coupling (methods run: r²SCAN, r²SCAN+SOC) used 16 vCPU-minutes.", "A calculation may also rest on runs that weren't added for it."]}}